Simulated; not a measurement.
{"property": "segregation of a dopant, solute or vacancy to a planar fault", "host": "WSi2", "host_structure": "C11b", "fault": "stacking fault on (1 1 0), with a shift of 1/4[1 -1 1]", "guest": "Si on a site of W", "series": ["Guests on sites of W at the stacking fault on (1 1 0), with a shift of 1/4[1 -1 1] in C11b WSi2"], "definition": "A segregation energy is that of the cell with the guest at a site, less that with it at the reference, 12.5 Å from the fault's middle. A negative one means that the fault binds the guest.", "method": "r²SCAN, with plane waves and PAW, in a fixed periodic cell of 132 sites, in which the faults lie 25 Å apart and the guest 9.0 Å from its images. The learned potential PET-MAD, which knows no charge, relaxed 15 starts, with the guest or its neighbours pushed off each site. r²SCAN relaxed every atom, from each ideal site, keeping each start's symmetry. The plane waves faded out smoothly about a cutoff of 330 eV, with Gaussian smearing of 0.2 eV, and energies are taken to zero width. It was relaxed on 3×3×1 k-points, and its energy is on 8×8×2. The DFT code's search for lower electronic states ran on each final structure, on the coarser mesh, and included magnetic ones. PBEsol and RPBE repeated the main sites as single points on r²SCAN's structures, at 330 and 330 eV. The structures were scaled by 0.999 for PBEsol and 1.011 for RPBE, which brings the pure host to that functional's own volume. There is no spin–orbit coupling, and no vibration or temperature. Neighbours are listed out to 3.15 Å, or to 1.22 times the nearest one's distance if that is more. As the guest left the centre of a far site, it was also pushed that way at each site where it had stayed at the centre, and relaxed again.", "known_errors": "These segregation energies haven't been checked against measurements. Wider or longer cells, or denser k-meshes, moved the energies of ten substitutional solutes in nonmagnetic elemental metals by 0.005 eV (5%) on average, and at most by 0.02. Larger cells weren't tried in compounds. A search with three times the starts and no symmetry changed one of 13 cases drawn at random, none of them an interstitial, by over 0.01 eV. That was Ni in TiN, by 0.06, which can leave its site in several directions. A metal's expansion is an estimate, corrected by the finer mesh's stress and a guessed stiffness, and can differ by 0.05 Å from its relaxed structure's.", "doubts": ["Some of these results are doubtful; see the notes after them."], "segregation_energy_on_the_site_nearest_the_fault's_middle_eV": {"r2SCAN": -0.653, "PBEsol": -0.575, "RPBE": -0.557}, "agreement": "The methods agree on the sign. They span 0.096, or 16% of their mean size.", "sites": [{"height_ang": -1.12, "segregation_energy_eV": {"r2SCAN": -0.653, "PBEsol": -0.575, "RPBE": -0.557}, "r2SCAN": {"without_the_guest": {"neighbours_ang": "4 Si at 2.591, 2 Si at 2.602, 2 Si at 2.608, 2 Si at 2.636", "bader_charge_e": 0.06}, "neighbours_ang": "1 Si at 2.442, 1 Si at 2.449, 1 Si at 2.548, 1 Si at 2.568, 1 Si at 2.574, 1 Si at 2.632, 1 Si at 2.653, 1 Si at 2.668, 1 Si at 2.707, 1 Si at 2.744, 1 W at 2.991, 1 W at 3.121", "move_off_the_site_ang": 0.23, "bader_charge_e": 0.03, "segregation_on_the_coarser_mesh_eV": -0.72}}, {"height_ang": -3.37, "segregation_energy_eV": {"r2SCAN": -0.468, "PBEsol": -0.438, "RPBE": -0.448}, "r2SCAN": {"without_the_guest": {"neighbours_ang": "8 Si at 2.611, 2 Si at 2.616", "bader_charge_e": 0.1}, "neighbours_ang": "1 Si at 2.421, 1 Si at 2.427, 1 Si at 2.610, 1 Si at 2.623, 1 Si at 2.650, 3 Si at 2.660, 2 W at 2.901, 1 Si at 2.950, 1 Si at 2.957", "move_off_the_site_ang": 0.41, "bader_charge_e": 0.03, "segregation_on_the_coarser_mesh_eV": -0.468}}, {"height_ang": -5.64, "segregation_energy_eV": {"r2SCAN": 0.0}, "r2SCAN": {"without_the_guest": {"neighbours_ang": "2 Si at 2.604, 4 Si at 2.609, 4 Si at 2.617", "bader_charge_e": 0.08}, "neighbours_ang": "1 Si at 2.354, 1 Si at 2.453, 1 Si at 2.501, 1 Si at 2.607, 1 Si at 2.612, 1 Si at 2.722, 1 Si at 2.734, 1 Si at 2.769, 1 W at 2.897, 1 Si at 2.905, 1 W at 2.906, 1 Si at 3.044", "move_off_the_site_ang": 0.46, "bader_charge_e": 0.06, "segregation_on_the_coarser_mesh_eV": 0.009}}, {"height_ang": -10.19, "segregation_energy_eV": {"r2SCAN": 0.015}, "r2SCAN": {"without_the_guest": {"neighbours_ang": "8 Si at 2.611, 2 Si at 2.613", "bader_charge_e": 0.08}, "neighbours_ang": "2 Si at 2.404, 2 Si at 2.622, 2 Si at 2.675, 2 Si at 2.691, 1 W at 2.874, 1 W at 2.896, 2 Si at 2.965", "move_off_the_site_ang": 0.45, "bader_charge_e": 0.04, "segregation_on_the_coarser_mesh_eV": 0.012}}, {"height_ang": 12.46, "role": "the reference", "stands_at_eV": 0.0, "r2SCAN": {"without_the_guest": {"neighbours_ang": "10 Si at 2.611", "bader_charge_e": 0.08}, "neighbours_ang": "2 Si at 2.402, 2 Si at 2.622, 4 Si at 2.683, 2 W at 2.883, 2 Si at 2.968", "move_off_the_site_ang": 0.45, "bader_charge_e": 0.03}}], "relaxation_volume_at_the_reference_from_the_cell's_pressure_r2SCAN_ang3": 3.4, "clean_fault_r2SCAN": {"energy_mJ_per_m2": 518, "expansion_along_the_normal_ang": -0.06, "volume_for_each_site_ang3": 13.38}, "perfect_crystal_r2SCAN": {"space_group": "I4/mmm (139)", "unstrained_cell_to_which_the_indices_refer": {"a_ang": 3.211, "b_ang": 3.211, "c_ang": 7.804, "alpha": 90.0, "beta": 90.0, "gamma": 90.0}, "bulk_modulus_at_fixed_shape_and_sites_GPa": 237}, "structures_r2SCAN": {"about": "The atoms are those nearest the guest, in Å from it, with z along the fault's normal.", "cell_ang": [[9.029, 0.0, 0.0], [4.46, 7.85, 0.0], [-2.257, 0.0, 24.918]], "at_a_height_of_-1.12_ang": ["Si 0.000 0.000 0.000", "Si -1.175 -0.581 -2.061", "Si 1.095 0.729 -2.066", "Si -0.025 -2.540 0.211", "Si -2.229 -1.248 0.263", "Si 2.164 1.368 0.259", "Si -0.046 2.624 0.200", "Si 2.301 -1.297 0.248", "Si -0.032 -1.212 2.376", "Si -0.047 1.323 2.361", "Si -2.344 1.404 0.245", "W 1.116 -1.891 -2.031", "W -1.193 2.032 -2.046", "W 2.237 0.074 2.476", "W -2.315 0.042 2.481", "Si -1.151 -3.213 -2.046", "Si 3.372 -0.589 -2.038", "Si -3.444 0.722 -2.036", "Si 1.076 3.346 -2.047", "Si 2.219 -2.550 2.479", "Si -2.292 -2.550 2.472", "Si 2.216 2.666 2.471", "Si -2.295 2.666 2.477", "W -0.037 0.065 -4.308", "W -3.401 -1.896 -2.044", "W 3.328 2.028 -2.046", "W 2.247 -3.864 0.224", "W -2.265 -3.868 0.209", "W 4.481 0.060 0.231", "W -0.008 -3.851 2.470"], "at_the_reference": ["Si 0.000 0.000 0.000", "Si -2.172 1.026 -0.001", "Si 0.182 2.396 -0.001", "Si -2.021 -1.669 -0.001", "Si 2.451 0.934 -0.001", "Si -0.857 -1.052 2.315", "Si -0.857 -1.051 -2.316", "Si 1.340 0.226 2.314", "Si 1.339 0.227 -2.316", "W -0.909 1.563 2.244", "W -0.909 1.564 -2.245", "Si 0.268 -2.955 -0.001", "Si 2.439 -1.691 -0.001", "W 1.377 -2.364 2.280", "W 1.377 -2.363 -2.281", "Si -3.181 0.267 2.284", "Si 1.341 2.899 2.284", "Si -3.182 0.268 -2.285", "Si 1.341 2.900 -2.285", "W -2.063 3.547 -0.001", "W -4.314 -0.366 -0.001", "W 2.452 3.571 -0.001", "Si -0.881 -3.672 2.278", "Si -0.881 -3.671 -2.279", "Si 3.630 -1.047 2.278", "Si 3.629 -1.046 -2.279", "W -3.120 -2.337 2.268", "W -3.120 -2.337 -2.269", "W 3.575 1.560 2.267", "W 3.575 1.560 -2.269"]}, "notes_on_the_results": {"doubts": ["The guest lies 0.45 Å off its site at the reference, and not every direction was tried at each site. "]}, "run_times": ["r²SCAN relaxation of the perfect crystal, in the DFT code (3 atoms): 45 s on 8 vCPUs (AMD EPYC).", "a search of a boundary's structures on the learned potential PET-MAD (33 atoms): 40 s on 16 vCPUs (Intel Xeon).", "r²SCAN relaxation of a fault, with single points of it and of the perfect crystal, in the DFT code (33 atoms): 418 s on 16 vCPUs (AMD EPYC).", "a search of a guest's sites and forms on the learned potential PET-MAD (132 atoms): 52 s on 16 vCPUs (AMD EPYC).", "r²SCAN runs of the wide cell without a guest, in the DFT code, 2 runs (132 atoms): 117 to 252 s each on 16 vCPUs (AMD EPYC).", "r²SCAN relaxation and single point of a guest at one site, in the DFT code, 6 runs (132 atoms): 457 to 2,574 s each on 16 vCPUs (AMD EPYC, Intel Xeon).", "PBEsol search for the perfect crystal's volume, in the DFT code (3 atoms): 11 s on 8 vCPUs (AMD EPYC).", "PBEsol single points on r²SCAN's structures, in the DFT code, 3 runs (132 atoms): 280 to 429 s each on 16 vCPUs (AMD EPYC, Intel Xeon 6975P-C).", "RPBE search for the perfect crystal's volume, in the DFT code (3 atoms): 21 s on 8 vCPUs (AMD EPYC).", "RPBE single points on r²SCAN's structures, in the DFT code, 3 runs (132 atoms): 224 to 4,238 s each on 16 vCPUs (AMD EPYC, Intel Xeon)."]}